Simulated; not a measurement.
{"subject": "Diffusion of C as an interstitial along the coincidence interface of tetragonal WSi2(110) with Ti-terminated TiN(111)", "series": ["Interstitials diffusing along the coincidence interface of tetragonal WSi2(110) with Ti-terminated TiN(111), in which the moving element changes", "Diffusion of C as an interstitial along interfaces of WSi2 (C11b), in which the liner or cap changes"], "method": "Plane-wave PAW r²SCAN, at a cutoff of 510 eV, with no spin–orbit coupling, zero-point energy, tunnelling or entropy. The periodic cell has 135 sites and one defect, 9.0 Å from its images. Its size is fixed, as are the atoms at its second interface, 13.6 Å away through the WSi2 and 9.6 Å on the other side. The perfect crystal's cell has 81 sites, and meshes that are about as dense. The perfect crystal's lowest form, and another that our calculation of its segregation found, were also relaxed in r²SCAN in a cell of 432 sites, where that method puts the other one lower. That changes its lowest energy by -0.09 eV in r²SCAN, -0.08 eV in PBEsol and -0.11 eV in RPBE, and the segregation energies count from there. The perfect crystal's barriers are still the smaller cell's. A learned potential proposed the defect's forms and the hops between them, some of several atoms at once, from 4.5 Å into the WSi2, where heights are negative, to 1.0 Å beyond the interface. The guest wasn't tried on the sites of the TiN or inside that, where it may lie lower. An optimiser of ours then relaxed on r²SCAN's forces the forms that might be lowest, and the forms and saddles of the lowest routes, aiming at 0.03 eV/Å, on 6 k-points and with a Gaussian smearing of 0.25 eV. Those runs had no spin. Hops in which atoms pass from site to site in a ring round the cell, or that take an antisite about half its width from the rest of the defect, were left out. Each relaxed hop was traced from end to end, in steps that move no atom by more than about 1 Å, so a short one may have no points but its ends and its top. No frequencies were calculated. Each energy is a single point on 35 k-points, with a search for lower electronic states, extrapolated from a smearing of 0.15 eV. There the program solves a few k-points and interpolates to the rest, and the search's trials take a coarser mesh. The other methods are such single points on r²SCAN's deciding structures, on 35 k-points, scaled to their own volume of WSi2: PBEsol (480 eV, lengths × 0.9988) and RPBE (480 eV, lengths × 1.011). Lengths, charges and moments are r²SCAN's. A route is a chain of hops that carries C on without end, at least partly along the named direction, and its migration barrier is its highest point over that defect's lowest form. Each migration barrier counts from the lowest state in its own cell, so where the interface binds the mover it can have a higher one than the crystal and still carry more.", "known_errors": "In random cases without a gap, a second search, twice as hard and on another potential, changed the easiest direction's value by 0.03 eV on average (2% of the mean value), and by over 0.1 eV in 4 of 32, and the other direction's by 0.02 eV on average (1% of the mean value), and by over 0.1 eV in 3 of 32. In tests, mostly of metals' grain boundaries, a new search in a cell of about twice the area changed the easiest direction's value by 0.15 eV on average (8% of the mean value), and by over 0.1 eV in 7 of 12, and the other direction's by 0.13 eV on average (6% of the mean value), and by over 0.1 eV in 3 of 11. One ordered boundary or interface at 0 K isn't a real one, which is more disordered and has many routes. In MoSi2 and WSi2 a defect's energy can converge slowly with the cell's size. So a weak binding's sign may differ at a lower coverage. ", "lab_check": "This sort missed its lab check, of activation energies along wires' interfaces. Differences between liners or caps were off by 0.39 eV, or 128% of their measured size. Real liners and caps are often amorphous, and ours are crystals.", "clean_interface": {"method": "r²SCAN", "surface_cells_of_wire_and_partner": [4, 9], "angle_between_their_shortest_lattice_vectors_deg": 0.2, "wire_strain_percent": 0, "partner_principal_strains_percent": [1.2, 0.4], "wire_thickness_A": 13.6, "partner_thickness_A": 9.6, "wire_atoms_in_a_full_layer": 12, "wire_atoms_added_at_the_interface": 0, "wires_outer_layers": [{"atoms": 12, "spacing_from_the_partners_first_layer_A": 2.34}], "pairs_across_the_interface": {"Si-N": {"shortest_A": 3.49}, "Si-Ti": {"shortest_A": 2.46, "within_3.25_A": {"pairs_per_nm2": 19.7, "mean_A": 2.66}}, "W-N": {"shortest_A": 3.62}, "W-Ti": {"shortest_A": 2.55, "within_3.86_A": {"pairs_per_nm2": 26.8, "mean_A": 3.32}}}, "work_of_separation_J_m2": 4.49, "work_of_parting_one_layer_within_the_wire_J_m2": 4.3, "found_by": "learned potentials' searches over translations and the number of the wire's formula units, with the lowest forms relaxed in r²SCAN. The orientation and termination were chosen, and the interface was kept sharp."}, "in_the_perfect_crystal": [{"defect": "C as an interstitial", "searched": {"PET-MAD": {"starts": 34, "forms": 4, "paths": 92}, "r²SCAN": {"forms": 3, "paths": 1, "further_tops_looked_at": 12}}, "forms": [{"form": "A", "C": {"neighbours_A": {"Si": [1.83, 1.83, 1.95], "W": [2.01, 2.19]}, "next_atom_beyond_those_A": 2.48, "Voronoi_volume_A3": 8.4, "Bader_charge_e": -2.64}, "over_the_lowest_form_eV": {"r²SCAN": 0.0}}, {"form": "B", "C": {"neighbours_A": {"Si": [1.76, 1.76], "W": [1.98]}, "next_atom_beyond_those_A": 2.31, "Voronoi_volume_A3": 9.7, "Bader_charge_e": -2.37}, "over_the_lowest_form_eV": {"r²SCAN": 0.55}}], "main_hops": [{"hop": 1, "between_forms": ["A", "B"], "atoms_that_move_A": [["C", 1.69]], "C_at_the_top": {"neighbours_A": {"Si": [1.74, 1.9], "W": [1.95, 2.14]}, "next_atom_beyond_those_A": 2.66, "Voronoi_volume_A3": 9.6, "Bader_charge_e": -2.12}, "top_over_its_two_ends_eV": {"r²SCAN": [0.88, 0.33]}, "top_over_the_lowest_form_eV": {"r²SCAN": 0.88}}], "lowest_route_in_any_direction": {"hops_in_a_repeat": 4, "repeat_A": 3.21, "highest_hop": 1, "migration_barrier_eV": {"r²SCAN": 0.88, "PBEsol": 0.92, "RPBE": 0.8}}}], "at_the_interface": [{"defect": "C as an interstitial", "searched": {"PET-MAD": {"starts": 139, "forms": 41, "paths": 75}, "r²SCAN": {"forms": 8, "paths": 9, "further_tops_looked_at": 3}}, "forms": [{"form": "A", "C": {"height_A": -0.24, "neighbours_A": {"Si": [1.84, 1.91]}, "next_atom_beyond_those_A": 2.12, "Voronoi_volume_A3": 9.5, "Bader_charge_e": -2.49}, "over_the_lowest_form_eV": {"r²SCAN": 0.0}}, {"form": "B", "C": {"height_A": -0.29, "neighbours_A": {"Si": [1.83, 1.89]}, "next_atom_beyond_those_A": 2.1, "Voronoi_volume_A3": 9.4, "Bader_charge_e": -2.48}, "over_the_lowest_form_eV": {"r²SCAN": 0.24}}, {"form": "C", "C": {"height_A": 0.05, "neighbours_A": {"Si": [1.83, 2.31], "Ti": [2.01, 2.04, 2.24], "W": [2.1]}, "next_atom_beyond_those_A": 2.81, "Voronoi_volume_A3": 9.1, "Bader_charge_e": -2.15}, "over_the_lowest_form_eV": {"r²SCAN": 0.27}}, {"form": "D", "C": {"height_A": 0.02, "neighbours_A": {"Si": [1.87, 2.13], "Ti": [2.0, 2.02, 2.39], "W": [2.06]}, "next_atom_beyond_those_A": 2.74, "Voronoi_volume_A3": 9.1, "Bader_charge_e": -2.26}, "over_the_lowest_form_eV": {"r²SCAN": 0.32}}, {"form": "E", "C": {"height_A": 0.05, "neighbours_A": {"Ti": [1.92, 2.14, 2.15], "Si": [1.92], "W": [1.99]}, "next_atom_beyond_those_A": 2.62, "Voronoi_volume_A3": 9.2, "Bader_charge_e": -2.01}, "over_the_lowest_form_eV": {"r²SCAN": 0.33}}, {"form": "F", "C": {"height_A": 0.12, "neighbours_A": {"Ti": [1.9, 2.11, 2.11], "Si": [1.93], "W": [1.99]}, "next_atom_beyond_those_A": 2.67, "Voronoi_volume_A3": 9.2, "Bader_charge_e": -1.96}, "over_the_lowest_form_eV": {"r²SCAN": 0.68}}, {"form": "G", "C": {"height_A": -0.02, "neighbours_A": {"Si": [1.9, 2.05], "Ti": [2.0, 2.05], "W": [2.03]}, "next_atom_beyond_those_A": 2.5, "Voronoi_volume_A3": 9.2, "Bader_charge_e": -2.3}, "over_the_lowest_form_eV": {"r²SCAN": 0.69}}, {"form": "H", "C": {"height_A": -0.15, "neighbours_A": {"Si": [1.85, 1.94], "Ti": [2.01]}, "next_atom_beyond_those_A": 2.28, "Voronoi_volume_A3": 9.2, "Bader_charge_e": -2.42}, "over_the_lowest_form_eV": {"r²SCAN": 0.75}}], "main_hops": [{"hop": 1, "between_forms": ["B", "F"], "atoms_that_move_A": [["C", 1.49]], "C_at_the_top": {"height_A": -0.14, "neighbours_A": {"Si": [1.87, 2.03], "Ti": [2.02, 2.06], "W": [2.06]}, "next_atom_beyond_those_A": 2.75, "Voronoi_volume_A3": 9.4, "Bader_charge_e": -2.28}, "top_over_its_two_ends_eV": {"r²SCAN": [0.56, 0.13]}, "top_over_the_lowest_form_eV": {"r²SCAN": 0.8}}, {"hop": 2, "between_forms": ["C", "C"], "atoms_that_move_A": [["C", 2.45]], "C_at_the_top": {"height_A": 0.13, "neighbours_A": {"Si": [1.81], "Ti": [1.94, 2.14, 2.14], "W": [2.09]}, "next_atom_beyond_those_A": 2.43, "Voronoi_volume_A3": 9.1, "Bader_charge_e": -2.1}, "top_over_its_two_ends_eV": {"r²SCAN": [1.05, 1.05]}, "top_over_the_lowest_form_eV": {"r²SCAN": 1.32}}, {"hop": 3, "between_forms": ["C", "B"], "atoms_that_move_A": [["C", 2.28]], "C_at_the_top": {"height_A": -0.07, "neighbours_A": {"Si": [1.77, 2.23], "Ti": [1.91, 2.14], "W": [2.24]}, "next_atom_beyond_those_A": 2.67, "Voronoi_volume_A3": 9.8, "Bader_charge_e": -2.09}, "top_over_its_two_ends_eV": {"r²SCAN": [1.81, 1.84]}, "top_over_the_lowest_form_eV": {"r²SCAN": 2.08}}], "lowest_route_along_[-111]": {"hops_in_a_repeat": 5, "repeat_A": {"[-111]": 4.57, "the normal to [-111]": 7.85}, "highest_hop": 3, "migration_barrier_eV": {"r²SCAN": 2.08, "PBEsol": 1.95, "RPBE": 1.82}}, "lowest_route_along_the_normal_to_[-111]": {"hops_in_a_repeat": 5, "repeat_A": {"[-111]": 4.57, "the normal to [-111]": 7.85}, "highest_hop": 3, "migration_barrier_eV": {"r²SCAN": 2.08, "PBEsol": 1.95, "RPBE": 1.82}}}], "result": {"in the perfect crystal": {"migration_barrier_eV": {"r²SCAN": 0.88, "PBEsol": 0.92, "RPBE": 0.8}}, "along [-111]": {"migration_barrier_eV": {"r²SCAN": 2.08, "PBEsol": 1.95, "RPBE": 1.82}}, "along the normal to [-111]": {"migration_barrier_eV": {"r²SCAN": 2.08, "PBEsol": 1.95, "RPBE": 1.82}}, "segregation_energy_eV_negative_if_bound": {"r²SCAN": -3.8, "PBEsol": -3.51, "RPBE": -3.27}, "easiest_top_over_the_lowest_state_in_the_perfect_crystal_eV": {"r²SCAN": -1.72, "PBEsol": -1.56, "RPBE": -1.46}, "easiest_direction_less_the_perfect_crystal_eV": {"r²SCAN": 1.2, "PBEsol": 1.03, "RPBE": 1.02}, "agreement": "The methods agree on the sign. In r²SCAN, PBEsol and RPBE the migration barrier is higher along the interface. They span 0.18 eV, or 15% of the largest.", "with_the_segregation_energy_counted": {"about": "That difference plus the segregation energy is the change in the activation energy of the flux that this defect carries, while it's dilute and in equilibrium with the perfect crystal. A strongly bound one soon fills its sites, and then gains less. Another defect may carry more.", "easiest_direction_less_the_perfect_crystal_eV": {"r²SCAN": -2.61, "PBEsol": -2.48, "RPBE": -2.25}, "agreement": "The methods agree on the sign. In r²SCAN, PBEsol and RPBE that flux has a lower activation energy along the interface. They span 0.36 eV, or 14% of the largest."}, "log10_rates": {"about": "The common logarithm of (kT/h) exp(−E/kT), per second, with that migration barrier as E. The prefactor is assumed, and entropies and correlation are left out, so it may be off by a few powers of ten. It's for a defect that is already there.", "at_100_C": {"easiest direction": {"r²SCAN": -15.2, "PBEsol": -13.4, "RPBE": -11.7, "spread": 3.5}, "perfect crystal": {"r²SCAN": 1.0, "PBEsol": 0.5, "RPBE": 2.1, "spread": 1.6}}, "at_400_C": {"easiest direction": {"r²SCAN": -2.4, "PBEsol": -1.5, "RPBE": -0.5, "spread": 1.9}, "perfect crystal": {"r²SCAN": 6.6, "PBEsol": 6.3, "RPBE": 7.2, "spread": 0.9}}}}, "structures": {"of": "C as an interstitial, at the interface, relaxed in r²SCAN", "cell_A": [[9.0291, 0.0, 0.0], [4.4596, 7.8509, 0.0], [1.1133, 0.648, 23.2139]], "interface_at_z_A": 11.61, "symbols": "W Si Si W Si Si W Si Si W Si Si N N N N N N N N N Ti Ti Ti Ti Ti Ti Ti Ti Ti W Si Si W Si Si W Si Si W Si Si W Si Si W Si Si W Si Si W Si Si W Si Si W Si Si W Si Si W Si Si W Si Si W Si Si W Si Si W Si Si W Si Si W Si Si W Si Si W Si Si Ti Ti Ti Ti Ti Ti Ti Ti Ti N N N N N N N N N Ti Ti Ti Ti Ti Ti Ti Ti Ti N N N N N N N N N Ti Ti Ti Ti Ti Ti Ti Ti Ti C", "lowest_form_A": [[2.15, 1.26, 22.36], [4.37, 2.55, 22.5], [11.16, 3.83, 22.22], [6.65, 1.26, 22.34], [8.94, 2.5, 22.19], [6.61, 3.85, 22.22], [4.37, 5.17, 22.34], [6.58, 6.55, 22.19], [13.4, 7.81, 22.52], [8.89, 5.18, 22.28], [11.2, 6.52, 22.19], [8.84, 7.82, 22.22], [10.4, 6.06, 18.76], [7.42, 0.82, 18.83], [8.9, 3.42, 18.77], [4.37, 6.05, 18.83], [1.39, 0.82, 18.82], [2.88, 3.44, 18.83], [7.36, 6.06, 18.77], [4.41, 0.82, 18.83], [5.9, 3.44, 18.82], [8.89, 5.18, 19.73], [10.36, 7.77, 19.97], [7.42, 2.59, 19.98], [11.87, 5.18, 19.97], [13.38, 7.79, 20.06], [10.4, 2.57, 19.94], [5.91, 5.18, 19.98], [7.37, 7.78, 19.94], [4.42, 2.57, 20.03], [6.6, 6.5, 1.34], [8.85, 7.81, 1.33], [2.11, 1.26, 1.39], [11.1, 6.5, 1.37], [13.38, 7.83, 1.4], [6.64, 1.27, 1.33], [4.39, 2.59, 1.37], [6.63, 3.89, 1.29], [4.36, 5.19, 1.33], [8.88, 2.58, 1.34], [11.13, 3.89, 1.33], [8.86, 5.19, 1.28], [7.72, 4.55, 3.61], [9.96, 5.86, 3.61], [7.69, 7.16, 3.6], [3.2, 4.56, 3.62], [5.46, 5.86, 3.61], [12.2, 7.16, 3.62], [5.49, 0.63, 3.61], [7.74, 1.95, 3.6], [5.46, 3.24, 3.62], [0.97, 0.63, 3.62], [3.23, 1.95, 3.62], [9.97, 3.25, 3.6], [8.83, 2.6, 5.88], [11.09, 3.91, 5.89], [8.8, 5.21, 5.87], [4.32, 2.6, 5.89], [6.57, 3.92, 5.86], [4.29, 5.21, 5.89], [11.06, 6.53, 5.87], [13.32, 7.84, 5.87], [6.57, 1.29, 5.88], [6.54, 6.53, 5.88], [8.8, 7.84, 5.86], [2.06, 1.29, 5.88], [0.92, 0.66, 8.14], [3.16, 1.96, 8.18], [9.93, 3.27, 8.17], [5.42, 0.66, 8.14], [7.68, 1.98, 8.13], [5.39, 3.28, 8.18], [3.14, 4.58, 8.15], [5.41, 5.87, 8.16], [12.14, 7.18, 8.1], [7.66, 4.57, 8.13], [9.92, 5.89, 8.11], [7.64, 7.19, 8.16], [6.54, 6.53, 10.39], [8.8, 7.82, 10.53], [1.98, 1.25, 10.54], [11.03, 6.54, 10.33], [13.33, 7.7, 10.19], [6.39, 1.52, 10.27], [4.2, 2.64, 10.4], [6.56, 3.94, 10.57], [4.26, 5.25, 10.55], [8.76, 2.62, 10.36], [10.97, 4.0, 10.52], [8.8, 5.24, 10.22], [4.49, 2.55, 12.96], [5.89, 5.18, 12.8], [7.4, 7.83, 12.79], [7.48, 2.53, 12.8], [8.93, 5.16, 12.7], [10.46, 7.79, 12.78], [10.52, 2.58, 12.76], [11.94, 5.13, 12.8], [13.49, 7.8, 12.76], [5.99, 1.66, 13.95], [7.44, 4.31, 13.92], [8.92, 6.92, 13.9], [8.98, 1.69, 13.93], [10.45, 4.3, 13.93], [11.95, 6.91, 13.92], [2.95, 1.69, 13.97], [4.43, 4.31, 13.97], [5.94, 6.91, 13.95], [4.46, 0.8, 15.15], [5.95, 3.43, 15.16], [7.43, 6.05, 15.08], [7.45, 0.8, 15.16], [8.95, 3.44, 15.09], [10.42, 6.04, 15.09], [1.45, 0.81, 15.14], [2.92, 3.43, 15.15], [4.41, 6.03, 15.15], [10.42, 7.79, 16.37], [7.44, 2.54, 16.37], [8.92, 5.17, 16.34], [13.42, 7.79, 16.38], [10.44, 2.55, 16.37], [11.93, 5.18, 16.37], [7.39, 7.8, 16.37], [4.43, 2.56, 16.4], [5.9, 5.18, 16.37], [8.9, 6.94, 17.57], [5.91, 1.69, 17.66], [7.39, 4.29, 17.57], [11.9, 6.92, 17.62], [8.93, 1.69, 17.61], [10.44, 4.3, 17.57], [5.88, 6.92, 17.62], [2.92, 1.69, 17.64], [4.39, 4.3, 17.66], [7.61, 0.68, 11.36]], "top_of_the_easiest_route_A": [[2.15, 1.26, 22.36], [4.37, 2.55, 22.5], [11.16, 3.83, 22.22], [6.65, 1.26, 22.34], [8.94, 2.5, 22.19], [6.61, 3.85, 22.22], [4.37, 5.17, 22.34], [6.58, 6.55, 22.19], [13.4, 7.81, 22.52], [8.89, 5.18, 22.28], [11.2, 6.52, 22.19], [8.84, 7.82, 22.22], [10.4, 6.06, 18.76], [7.42, 0.82, 18.83], [8.9, 3.42, 18.77], [4.37, 6.05, 18.83], [1.39, 0.82, 18.82], [2.88, 3.44, 18.83], [7.36, 6.06, 18.77], [4.41, 0.82, 18.83], [5.9, 3.44, 18.82], [8.89, 5.18, 19.73], [10.36, 7.77, 19.97], [7.42, 2.59, 19.98], [11.87, 5.18, 19.97], [13.38, 7.79, 20.06], [10.4, 2.57, 19.94], [5.91, 5.18, 19.98], [7.37, 7.78, 19.94], [4.42, 2.57, 20.03], [6.57, 6.5, 1.33], [8.82, 7.82, 1.32], [2.08, 1.27, 1.38], [11.07, 6.5, 1.36], [13.35, 7.83, 1.39], [6.61, 1.28, 1.33], [4.36, 2.59, 1.37], [6.6, 3.9, 1.28], [4.32, 5.2, 1.33], [8.85, 2.59, 1.33], [11.1, 3.89, 1.32], [8.83, 5.2, 1.28], [7.66, 4.56, 3.6], [9.9, 5.87, 3.6], [7.63, 7.17, 3.59], [3.14, 4.56, 3.6], [5.4, 5.87, 3.58], [12.14, 7.17, 3.62], [5.43, 0.64, 3.6], [7.68, 1.96, 3.59], [5.4, 3.26, 3.61], [0.91, 0.64, 3.61], [3.17, 1.96, 3.61], [9.91, 3.26, 3.6], [8.74, 2.62, 5.87], [11.0, 3.93, 5.88], [8.71, 5.22, 5.86], [4.22, 2.62, 5.87], [6.48, 3.93, 5.86], [4.2, 5.22, 5.87], [10.97, 6.54, 5.86], [13.22, 7.86, 5.87], [6.49, 1.32, 5.85], [6.44, 6.54, 5.84], [8.72, 7.86, 5.85], [1.97, 1.31, 5.86], [0.8, 0.67, 8.12], [3.03, 2.01, 8.13], [9.81, 3.29, 8.17], [5.32, 0.68, 8.09], [7.56, 1.98, 8.16], [5.3, 3.28, 8.18], [3.02, 4.62, 8.14], [5.27, 5.89, 8.14], [12.02, 7.21, 8.1], [7.54, 4.58, 8.11], [9.8, 5.92, 8.13], [7.49, 7.17, 8.02], [6.37, 6.54, 10.31], [8.38, 7.98, 10.06], [1.79, 1.25, 10.54], [10.84, 6.62, 10.38], [13.07, 7.89, 10.24], [6.37, 1.36, 10.65], [4.05, 2.68, 10.35], [6.39, 3.89, 10.56], [4.12, 5.33, 10.49], [8.67, 2.65, 10.38], [10.87, 4.04, 10.51], [8.59, 5.27, 10.26], [4.62, 2.5, 12.86], [5.95, 5.21, 12.77], [7.55, 7.86, 12.7], [7.5, 2.59, 12.84], [9.05, 5.2, 12.74], [10.56, 7.8, 13.02], [10.56, 2.59, 12.75], [11.99, 5.13, 12.79], [13.54, 7.81, 12.71], [6.04, 1.69, 14.06], [7.49, 4.34, 13.9], [8.98, 6.92, 14.02], [9.03, 1.69, 13.92], [10.51, 4.29, 13.94], [12.07, 6.89, 13.97], [3.02, 1.7, 13.93], [4.48, 4.29, 13.92], [5.99, 6.93, 13.91], [4.48, 0.8, 15.19], [5.99, 3.45, 15.17], [7.46, 6.05, 15.1], [7.53, 0.82, 15.18], [9.0, 3.44, 15.09], [10.49, 6.01, 15.14], [1.48, 0.82, 15.11], [2.96, 3.43, 15.12], [4.44, 6.03, 15.14], [10.45, 7.8, 16.4], [7.47, 2.56, 16.38], [8.94, 5.18, 16.35], [13.46, 7.79, 16.38], [10.47, 2.55, 16.36], [11.98, 5.17, 16.38], [7.4, 7.8, 16.37], [4.45, 2.57, 16.4], [5.93, 5.18, 16.37], [8.91, 6.94, 17.58], [5.93, 1.69, 17.67], [7.4, 4.29, 17.58], [11.91, 6.92, 17.64], [8.95, 1.69, 17.62], [10.45, 4.3, 17.57], [5.9, 6.93, 17.61], [2.93, 1.7, 17.65], [4.4, 4.3, 17.66], [4.88, -0.03, 11.54]]}, "run_times": ["search for forms and paths on the learned potential PET-MAD (136 atoms): 1,576 s on 16 vCPUs (AMD EPYC).", "r²SCAN relaxations of forms, paths and saddles in the DFT code, 27 runs (82 to 136 atoms): 54 to 3,372 s each on 8 vCPUs (AMD EPYC, Intel Xeon).", "search for forms and paths on the learned potential PET-MAD, 14 runs (82 to 136 atoms): 3 to 543 s each on 8 vCPUs (AMD EPYC, Intel Xeon).", "r²SCAN single point, with a search for lower electronic states, in the DFT code, 17 runs (136 to 433 atoms): 37 to 61 s each on one H100.", "PBEsol stresses of the perfect crystal, for its lattice, in the DFT code (3 atoms): 22 s on 16 vCPUs (AMD EPYC).", "PBEsol single point, with a search for lower electronic states, in the DFT code, 5 runs (136 to 433 atoms): 22 to 32 s each on one H100.", "RPBE stresses of the perfect crystal, for its lattice, in the DFT code (3 atoms): 25 s on 16 vCPUs (AMD EPYC).", "RPBE single point, with a search for lower electronic states, in the DFT code, 5 runs (136 to 433 atoms): 22 to 36 s each on one H100.", "r²SCAN single point, with a search for lower electronic states, in the DFT code (135 atoms): 47 s on one H200.", "PBEsol single point, with a search for lower electronic states, in the DFT code (135 atoms): 23 s on one H200.", "RPBE single point, with a search for lower electronic states, in the DFT code (135 atoms): 27 s on one H200.", "r²SCAN single point, with a search for lower electronic states, in the DFT code, 6 runs (81 to 82 atoms): 336 to 612 s each on 8 vCPUs (AMD EPYC, AMD EPYC 9755, Intel Xeon).", "PBEsol single point, with a search for lower electronic states, in the DFT code, 5 runs (81 to 82 atoms): 93 to 192 s each on 8 vCPUs (AMD EPYC).", "RPBE single point, with a search for lower electronic states, in the DFT code, 5 runs (81 to 82 atoms): 153 to 337 s each on 8 vCPUs (AMD EPYC, Intel Xeon).", "r²SCAN relaxation (82 atoms): 100 s on 8 vCPUs (Intel Xeon).", "r²SCAN relaxation, 2 runs (433 atoms): 15 to 18 s each on one H100."]}